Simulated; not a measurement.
{"series": "Reactions of MoO2Br2, by its Mo–Br, at models of a dielectric's sites", "what_changes": "the site", "about": "These values are gathered from the members' own records, and the series may have further members that aren't given here. A pair of members is compared in the methods that have both. The methods disagree on it if two put it in opposite orders, each by more than any stated margin, and it's otherwise too close to tell if one is within that margin. Signs are counted likewise. A percentage is null where the mean size is within the margin. Agreement between methods doesn't show that they're right.", "quantities": [{"quantity": "the reaction's enthalpy at 298 K, in kJ/mol", "methods_and_checks": ["Single points in def2-TZVPD in PySCF, on ωB97X-D3(BJ) structures (or in a few cases ωB97X-V's) that the learned potential OrbMol-v2 proposed, with harmonic thermal terms. Each is one reaction of free molecules in the gas, which was listed by rule, and the pair may react faster in another way. Against measurements on small molecules, ωB97M-V missed three of our five marks. Its reaction enthalpies are off by 7 kJ/mol on average (8%) in 27 cases with no transition metal, which passed, and by 20 (24%) in 14 with one, which missed. Its 16 rates of abstraction are off threefold on average, which passed. Its 12 other rates are off twentyfold, and their changes between like cases by 106%, which missed. The worst are its only two of transition metals: Ti(NMe2)4 with NH3 is ten million times too slow, for no known reason, and Fe(CO)4 with H2, which changes spin, 20,000 times too fast. Its 20 activation energies are off by 7 kJ/mol (42%), which missed. In that order CCSD(T), which lacks that Ti case, is off by 6%, 16%, elevenfold, eightfold and 21%. Four more cases have no calculated rate. Nearly all the rates are of silanes and germanes, and none is of Mo, W, Ru, Rh or Ir, nor of an exchange between centres, a silylation, an addition to an oxo or a transfer of O. The second reactant is a small molecule that stands for one site of a surface, and its other groups only cap the bonds that would go on into the solid. It's free in the gas, so it lacks the solid's stiffness, crowding and neighbouring sites, and a cap that bends round and binds can set a value or a trend. Each molecule is taken as a monomer, though some dimerise, as many of Al's do. No site's model was checked against a measurement on a surface. So a small difference between two sites may be chance."], "members": [{"member": "a K centre, which is a threefold Si with an unpaired electron (silicon nitride, as Si(NH2)3): MoO2Br2 + Si(NH2)3 → MoO2Br + SiBr(NH2)3", "note": "The pair has a bound form at -257 kJ/mol in ωB97M-V, far under both the free reactants and the products. Unless only a cap holds that, the molecule may stay on the site instead, or react in another way. Its own record has other doubts.", "ωB97M-V": -99.8, "PW6B95-D3(BJ)": -73.2, "PBE0-D3(BJ)": -67.7, "r²SCAN-D4": -48.3}, {"member": "a carbosilane ring of two Si (a low-k SiOCH, as cyclo[CH2SiH2CH2SiH2]), at its Si–C: MoO2Br2 + cyclo[CH2SiH2CH2SiH2] → MoO2(CH2SiH2CH2SiH2Br)Br", "note": "In the product the new group has bent back and binds the metal again (Mo–Br 3.45 Å, order 0.12), which lowers its enthalpy and entropy. A surface may not allow that, unless it's by a neighbouring group of the site itself.", "ωB97M-V": -74.0, "PW6B95-D3(BJ)": -66.9, "PBE0-D3(BJ)": -70.6, "r²SCAN-D4": -61.6}, {"member": "a chloride (silica, as SiCl(OSiH3)3), at its Si–Cl: MoO2Br2 + SiCl(OSiH3)3 → MoO2BrCl + SiBr(OSiH3)3", "ωB97M-V": 10.8, "PW6B95-D3(BJ)": 11.8, "PBE0-D3(BJ)": 10.9, "r²SCAN-D4": 11.6}, {"member": "a fluoride (silica, as SiF(OSiH3)3), at its Si–F: MoO2Br2 + SiF(OSiH3)3 → MoO2BrF + SiBr(OSiH3)3", "ωB97M-V": 61.0, "PW6B95-D3(BJ)": 69.5, "PBE0-D3(BJ)": 63.6, "r²SCAN-D4": 63.3}, {"member": "a geminal silanol (silica, as Si(OH)2(OSiH3)2), at its H–OSi(OH)(OSiH3)2: MoO2Br2 + Si(OH)2(OSiH3)2 → MoO2(OSi(OH)(OSiH3)2)Br + HBr", "ωB97M-V": -0.6, "PW6B95-D3(BJ)": -0.4, "PBE0-D3(BJ)": 4.5, "r²SCAN-D4": 3.2}, {"member": "a hydride (silica, as SiH(OSiH3)3), at its H–Si(OSiH3)3: MoO2Br2 + SiH(OSiH3)3 → MoO2(Si(OSiH3)3)Br + HBr", "note": "Its own record has doubts.", "ωB97M-V": 117.0, "PW6B95-D3(BJ)": 119.4, "PBE0-D3(BJ)": 118.1, "r²SCAN-D4": 136.2}, {"member": "a hydride (silica, as SiH(OSiH3)3), at its Si–H: MoO2Br2 + SiH(OSiH3)3 → MoH(O)2Br + SiBr(OSiH3)3", "ωB97M-V": 27.0, "PW6B95-D3(BJ)": 41.6, "PBE0-D3(BJ)": 38.2, "r²SCAN-D4": 44.3}, {"member": "a hydride on nitride (silicon nitride, as SiH(NH2)3), at its Si–H: MoO2Br2 + SiH(NH2)3 → MoH(O)2Br + SiBr(NH2)3", "ωB97M-V": 14.3, "PW6B95-D3(BJ)": 28.1, "PBE0-D3(BJ)": 25.8, "r²SCAN-D4": 32.9}, {"member": "a hydroperoxide (silica, as Si(OOH)(OSiH3)3), at its H–OOSi(OSiH3)3: MoO2Br2 + Si(OOH)(OSiH3)3 → MoO2(OOSi(OSiH3)3)Br + HBr", "note": "In the product the new group has bent back and binds the metal again (Mo–O 2.19 Å, order 0.33), which lowers its enthalpy and entropy. A surface may not allow that, unless it's by a neighbouring group of the site itself.", "ωB97M-V": -7.2, "PW6B95-D3(BJ)": -9.6, "PBE0-D3(BJ)": 2.4, "r²SCAN-D4": -3.5}, {"member": "a lone silanol (silica, as Si(OH)(OSiH3)3), at its H–OSi(OSiH3)3: MoO2Br2 + Si(OH)(OSiH3)3 → MoO2(OSi(OSiH3)3)Br + HBr", "ωB97M-V": 0.8, "PW6B95-D3(BJ)": 0.0, "PBE0-D3(BJ)": 6.6, "r²SCAN-D4": 5.3}, {"member": "a lone silanol (silica, as Si(OH)(OSiH3)3), at its Si–OH: MoO2Br2 + Si(OH)(OSiH3)3 → MoO2(OH)Br + SiBr(OSiH3)3", "ωB97M-V": 41.9, "PW6B95-D3(BJ)": 47.8, "PBE0-D3(BJ)": 43.5, "r²SCAN-D4": 45.6}, {"member": "a lone silanol, in its smallest model (silica, as SiH3OH), at its H–OSiH3: MoO2Br2 + SiH3OH → MoO2(OSiH3)Br + HBr", "ωB97M-V": 0.6, "PW6B95-D3(BJ)": 6.1, "PBE0-D3(BJ)": 7.5, "r²SCAN-D4": 4.0}, {"member": "a methoxy group (silica, as Si(OCH3)(OSiH3)3), at its C–OSi(OSiH3)3: MoO2Br2 + Si(OCH3)(OSiH3)3 → MoO2(OSi(OSiH3)3)Br + CH3Br", "ωB97M-V": -29.3, "PW6B95-D3(BJ)": -30.5, "PBE0-D3(BJ)": -25.3, "r²SCAN-D4": -25.5}, {"member": "a methoxy group (silica, as Si(OCH3)(OSiH3)3), at its Si–OCH3: MoO2Br2 + Si(OCH3)(OSiH3)3 → MoO2(CH3O)Br + SiBr(OSiH3)3", "note": "Its own record has doubts.", "ωB97M-V": 32.1, "PW6B95-D3(BJ)": 34.8, "PBE0-D3(BJ)": 30.9, "r²SCAN-D4": 32.0}, {"member": "a methyl (a low-k SiOCH, as Si(CH3)(OSiH3)3), at its Si–CH3: MoO2Br2 + Si(CH3)(OSiH3)3 → MoO2(CH3)Br + SiBr(OSiH3)3", "ωB97M-V": 37.8, "PW6B95-D3(BJ)": 46.5, "PBE0-D3(BJ)": 43.4, "r²SCAN-D4": 47.3}, {"member": "a pair of neighbouring silanols (silica, as HOSiH2OSiH2OH), at its H–OSiH2OSiH2OH: MoO2Br2 + HOSiH2OSiH2OH → MoO2(OSiH2OSiH2OH)Br + HBr", "note": "In the product the new group has bent back and binds the metal again (Mo–O 2.56 Å, order 0.18), which lowers its enthalpy and entropy. A surface may not allow that, unless it's by a neighbouring group of the site itself.", "ωB97M-V": -14.0, "PW6B95-D3(BJ)": -8.8, "PBE0-D3(BJ)": -3.0, "r²SCAN-D4": -7.8}, {"member": "a phenolic hydroxyl (an oxidised carbon mask, or a resist, as C6H5OH), at its H–OC6H5: MoO2Br2 + C6H5OH → MoO2(OC6H5)Br + HBr", "ωB97M-V": 14.6, "PW6B95-D3(BJ)": 18.2, "PBE0-D3(BJ)": 19.7, "r²SCAN-D4": 14.7}, {"member": "a silanol beside a fluoride (silica, as SiF(OH)(OSiH3)2), at its H–OSiF(OSiH3)2: MoO2Br2 + SiF(OH)(OSiH3)2 → MoO2(OSiF(OSiH3)2)Br + HBr", "ωB97M-V": 5.2, "PW6B95-D3(BJ)": 5.6, "PBE0-D3(BJ)": 10.5, "r²SCAN-D4": 9.1}, {"member": "a silanol beside a methyl (a low-k SiOCH, as Si(OH)(CH3)(OSiH3)2), at its H–OSi(CH3)(OSiH3)2: MoO2Br2 + Si(OH)(CH3)(OSiH3)2 → MoO2(OSi(CH3)(OSiH3)2)Br + HBr", "ωB97M-V": -6.1, "PW6B95-D3(BJ)": -6.7, "PBE0-D3(BJ)": 0.3, "r²SCAN-D4": -1.2}, {"member": "a silanol on nitride (silicon nitride, as Si(OH)(NH2)3), at its H–OSi(NH2)3: MoO2Br2 + Si(OH)(NH2)3 → MoO2(OSi(NH2)3)Br + HBr", "note": "In the product the new group has bent back and binds the metal again (Mo–N 2.51 Å, order 0.29), which lowers its enthalpy and entropy. A surface may not allow that, unless it's by a neighbouring group of the site itself.", "ωB97M-V": -12.7, "PW6B95-D3(BJ)": -8.4, "PBE0-D3(BJ)": -6.7, "r²SCAN-D4": -8.6}, {"member": "a silanone, which is an Si=O (silica, as Si(O)(OSiH3)2), at its Si–O: MoO2Br2 + Si(O)(OSiH3)2 → MoO2(OSiBr(OSiH3)2)Br", "ωB97M-V": -271.7, "PW6B95-D3(BJ)": -267.9, "PBE0-D3(BJ)": -273.0, "r²SCAN-D4": -265.5}, {"member": "a silazane ring of two Si (silicon nitride, as cyclo[NHSiH2NHSiH2]), at its H–cyclo[NSiH2NHSiH2]: MoO2Br2 + cyclo[NHSiH2NHSiH2] → MoO2(cyclo[NSiH2NHSiH2])Br + HBr", "note": "Its own record has doubts.", "ωB97M-V": 14.9, "PW6B95-D3(BJ)": 18.3, "PBE0-D3(BJ)": 16.3, "r²SCAN-D4": 19.7}, {"member": "a silazane ring of two Si (silicon nitride, as cyclo[NHSiH2NHSiH2]), at its Si–N: MoO2Br2 + cyclo[NHSiH2NHSiH2] → MoO2(NHSiH2NHSiH2Br)Br", "note": "In the product the new group has bent back and binds the metal again (Mo–N 2.59 Å, order 0.23), which lowers its enthalpy and entropy. A surface may not allow that, unless it's by a neighbouring group of the site itself. Its own record has other doubts.", "ωB97M-V": -102.0, "PW6B95-D3(BJ)": -95.2, "PBE0-D3(BJ)": -103.0, "r²SCAN-D4": -96.8}, {"member": "a siloxane ring of four Si (silica, as cyclo[OSiH2OSiH2OSiH2OSiH2]), at its Si–O: MoO2Br2 + cyclo[OSiH2OSiH2OSiH2OSiH2] → MoO2(OSiH2OSiH2OSiH2OSiH2Br)Br", "ωB97M-V": 2.4, "PW6B95-D3(BJ)": -1.6, "PBE0-D3(BJ)": 3.5, "r²SCAN-D4": 9.4}, {"member": "a siloxane ring of three Si (silica, as cyclo[OSiH2OSiH2OSiH2]), at its Si–O: MoO2Br2 + cyclo[OSiH2OSiH2OSiH2] → MoO2(OSiH2OSiH2OSiH2Br)Br", "ωB97M-V": -9.6, "PW6B95-D3(BJ)": -12.5, "PBE0-D3(BJ)": -10.7, "r²SCAN-D4": -5.7}, {"member": "a siloxane ring of two Si (silica, as cyclo[OSiH2OSiH2]), at its Si–O: MoO2Br2 + cyclo[OSiH2OSiH2] → MoO2(OSiH2OSiH2Br)Br", "note": "Its own record has doubts.", "ωB97M-V": -115.8, "PW6B95-D3(BJ)": -112.0, "PBE0-D3(BJ)": -115.3, "r²SCAN-D4": -113.4}, {"member": "a twofold Si, which is a silylene (silica, as SiH3OSiOSiH3): MoO2Br2 + SiH3OSiOSiH3 → MoO2(SiBr(OSiH3)2)Br", "note": "Its own record has doubts.", "ωB97M-V": -117.5, "PW6B95-D3(BJ)": -120.4, "PBE0-D3(BJ)": -134.2, "r²SCAN-D4": -126.1}, {"member": "an E′ centre, which is a threefold Si with an unpaired electron (silica, as Si(OSiH3)3): MoO2Br2 + Si(OSiH3)3 → MoO2Br + SiBr(OSiH3)3", "note": "The pair has a bound form at -211 kJ/mol in ωB97M-V, far under both the free reactants and the products. Unless only a cap holds that, the molecule may stay on the site instead, or react in another way. Its own record has other doubts.", "ωB97M-V": -98.9, "PW6B95-D3(BJ)": -73.6, "PBE0-D3(BJ)": -67.8, "r²SCAN-D4": -46.6}, {"member": "an amino group (silicon nitride, as Si(NH2)4), at its H–NHSi(NH2)3: MoO2Br2 + Si(NH2)4 → MoO2(NHSi(NH2)3)Br + HBr", "note": "The pair has a bound form at -110 kJ/mol in ωB97M-V, far under both the free reactants and the products. Unless only a cap holds that, the molecule may stay on the site instead, or react in another way. In the product the new group has bent back and binds the metal again (Mo–N 2.45 Å, order 0.33), which lowers its enthalpy and entropy. A surface may not allow that, unless it's by a neighbouring group of the site itself.", "ωB97M-V": 3.8, "PW6B95-D3(BJ)": 7.4, "PBE0-D3(BJ)": 7.5, "r²SCAN-D4": 12.0}, {"member": "an amino group (silicon nitride, as Si(NH2)4), at its Si–NH2: MoO2Br2 + Si(NH2)4 → MoO2(NH2)Br + SiBr(NH2)3", "note": "The pair has a bound form at -110 kJ/mol in ωB97M-V, far under both the free reactants and the products. Unless only a cap holds that, the molecule may stay on the site instead, or react in another way. Its own record has other doubts.", "ωB97M-V": 3.4, "PW6B95-D3(BJ)": 8.9, "PBE0-D3(BJ)": 4.9, "r²SCAN-D4": 8.7}, {"member": "an amino group on oxide (silicon oxynitride, as Si(NH2)(OSiH3)3), at its H–NHSi(OSiH3)3: MoO2Br2 + Si(NH2)(OSiH3)3 → MoO2(NHSi(OSiH3)3)Br + HBr", "ωB97M-V": 23.7, "PW6B95-D3(BJ)": 22.5, "PBE0-D3(BJ)": 28.3, "r²SCAN-D4": 32.3}, {"member": "an amino group on oxide (silicon oxynitride, as Si(NH2)(OSiH3)3), at its Si–NH2: MoO2Br2 + Si(NH2)(OSiH3)3 → MoO2(NH2)Br + SiBr(OSiH3)3", "ωB97M-V": 16.1, "PW6B95-D3(BJ)": 21.2, "PBE0-D3(BJ)": 18.1, "r²SCAN-D4": 21.2}, {"member": "an imide bridge (silicon nitride, as SiH3NHSiH3), at its H–N(SiH3)2: MoO2Br2 + SiH3NHSiH3 → MoO2(N(SiH3)2)Br + HBr", "ωB97M-V": 28.6, "PW6B95-D3(BJ)": 31.5, "PBE0-D3(BJ)": 30.3, "r²SCAN-D4": 32.9}, {"member": "an oxygen vacancy, which is an Si–Si bond (silica, as Si(OH)3(Si(OH)3)), at its Si–Si(OH)3: MoO2Br2 + Si(OH)3(Si(OH)3) → MoO2(Si(OH)3)Br + SiBr(OH)3", "note": "Its own record has doubts.", "ωB97M-V": -2.5, "PW6B95-D3(BJ)": 10.6, "PBE0-D3(BJ)": 11.8, "r²SCAN-D4": 17.8}, {"member": "boron's hydroxyl (silica, as B(OH)(OSiH3)2), at its H–OB(OSiH3)2: MoO2Br2 + B(OH)(OSiH3)2 → MoO2(OB(OSiH3)2)Br + HBr", "ωB97M-V": 19.6, "PW6B95-D3(BJ)": 25.2, "PBE0-D3(BJ)": 27.3, "r²SCAN-D4": 23.3}], "agreement": {"margin": 4.0, "all methods": {"on_each_member's_sign": {"agree": 25, "disagree": 0, "too_close_to_tell": 10}, "on_each_pair's_order": {"agree": 510, "disagree": 12, "too_close_to_tell": 73}}, "PW6B95-D3(BJ) against ωB97M-V": {"on_each_member's_sign": {"agree": 28, "disagree": 0, "too_close_to_tell": 7}, "on_each_pair's_order": {"agree": 534, "disagree": 4, "too_close_to_tell": 57}, "mean_difference": 4.95, "mean_absolute_difference_as_percent_of_the_mean_size": 14.3, "mean_absolute_difference_in_changes_between_members_as_percent_of_their_mean_size": 10.8}, "PBE0-D3(BJ) against ωB97M-V": {"on_each_member's_sign": {"agree": 25, "disagree": 0, "too_close_to_tell": 10}, "on_each_pair's_order": {"agree": 525, "disagree": 5, "too_close_to_tell": 65}, "mean_difference": 5.22, "mean_absolute_difference_as_percent_of_the_mean_size": 15.7, "mean_absolute_difference_in_changes_between_members_as_percent_of_their_mean_size": 12.2}, "r²SCAN-D4 against ωB97M-V": {"on_each_member's_sign": {"agree": 26, "disagree": 0, "too_close_to_tell": 9}, "on_each_pair's_order": {"agree": 525, "disagree": 9, "too_close_to_tell": 61}, "mean_difference": 8.64, "mean_absolute_difference_as_percent_of_the_mean_size": 22.2, "mean_absolute_difference_in_changes_between_members_as_percent_of_their_mean_size": 15.8}}}, {"quantity": "the enthalpy of the fastest path's highest saddle over the free reactants at 298 K, in kJ/mol", "methods_and_checks": ["Single points in def2-TZVPD in PySCF, on ωB97X-D3(BJ) structures (or in a few cases ωB97X-V's) that the learned potential OrbMol-v2 proposed, with harmonic thermal terms. Each is one reaction of free molecules in the gas, which was listed by rule, and the pair may react faster in another way. Against measurements on small molecules, ωB97M-V missed three of our five marks. Its reaction enthalpies are off by 7 kJ/mol on average (8%) in 27 cases with no transition metal, which passed, and by 20 (24%) in 14 with one, which missed. Its 16 rates of abstraction are off threefold on average, which passed. Its 12 other rates are off twentyfold, and their changes between like cases by 106%, which missed. The worst are its only two of transition metals: Ti(NMe2)4 with NH3 is ten million times too slow, for no known reason, and Fe(CO)4 with H2, which changes spin, 20,000 times too fast. Its 20 activation energies are off by 7 kJ/mol (42%), which missed. In that order CCSD(T), which lacks that Ti case, is off by 6%, 16%, elevenfold, eightfold and 21%. Four more cases have no calculated rate. Nearly all the rates are of silanes and germanes, and none is of Mo, W, Ru, Rh or Ir, nor of an exchange between centres, a silylation, an addition to an oxo or a transfer of O. The second reactant is a small molecule that stands for one site of a surface, and its other groups only cap the bonds that would go on into the solid. It's free in the gas, so it lacks the solid's stiffness, crowding and neighbouring sites, and a cap that bends round and binds can set a value or a trend. Each molecule is taken as a monomer, though some dimerise, as many of Al's do. No site's model was checked against a measurement on a surface. So a small difference between two sites may be chance."]}]}